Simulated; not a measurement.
{"material": "amorphous Si₆₃La₃₇ oxynitride with 15% N", "family": "silicate, aluminate and oxynitride glasses", "design": {"Al": 0, "Mg": 0, "Sr": 0, "La": 37, "Y": 0, "Sc": 0, "Ta": 0, "Ti": 0, "nitrogen": 15}, "nominal_atomic_percent": {"Si": 23.43, "La": 13.76, "O": 53.38, "N": 9.42}, "method": "One small cell of this glass, which a learned potential quenched from the melt. r²SCAN in the DFT code relaxed the atoms without spin, in a cell whose volume the potential had set, and HSE06 was run on the result. A gap lies between a cell's highest filled and lowest empty levels at Γ, so tail and defect states count. The formation energy is from the elements' crystals and O₂ and N₂ molecules, with no correction. The quench is many orders of magnitude faster than any real melt's, and the glass has no hydrogen or pores, so a deposited film may be denser or lighter. This composition may crystallise, unmix or lose nitrogen when it is really melted.", "check_against_measurements": "None of these values has been checked against measurements.", "atoms_in_the_cell": {"La": 11, "N": 7, "O": 42, "Si": 18}, "shows_crystalline_order": false, "formation_energy_ev_per_atom": -2.958, "r2scan_gap_ev": 4.036, "hse06_gap_ev": 5.124, "relaxation": {"converged": true, "steps": 7, "energy_change_ev": -0.132, "largest_force_left_ev_per_angstrom": 0.033}, "structure_from_the_learned_potential": {"cubic_cell_side_angstrom": 10.401, "positions_angstrom": {"La": [[4.987, 1.338, 9.155], [1.84, 6.381, 0.159], [3.361, 0.83, 5.176], [4.958, 7.549, 5.389], [5.429, 8.307, 1.794], [4.037, 4.262, 7.161], [9.186, 1.119, 7.776], [9.07, 0.838, 3.822], [7.293, 4.033, 4.385], [1.13, 9.991, 0.23], [3.706, 4.486, 3.296]], "N": [[8.566, 2.918, 9.161], [1.243, 5.204, 2.661], [8.254, 5.193, 7.673], [1.177, 7.355, 4.319], [9.051, 5.911, 4.162], [0.706, 2.007, 9.687], [0.051, 2.861, 3.606]], "O": [[7.65, 7.409, 6.021], [6.783, 0.433, 7.8], [6.328, 4.583, 2.467], [3.082, 0.222, 7.61], [7.236, 1.929, 2.925], [3.559, 6.048, 8.847], [2.35, 8.576, 9.3], [6.574, 7.196, 3.688], [6.847, 4.884, 10.216], [5.895, 6.468, 7.719], [0.242, 4.642, 8.92], [6.019, 3.46, 8.285], [10.216, 3.694, 6.384], [3.249, 3.103, 9.217], [3.039, 0.955, 0.2], [7.958, 7.771, 8.638], [5.039, 1.883, 6.436], [9.954, 9.929, 2.016], [5.67, 10.006, 5.404], [3.804, 6.897, 3.313], [2.276, 8.219, 1.745], [2.01, 3.069, 1.405], [5.677, 0.184, 1.573], [10.316, 7.628, 9.967], [9.317, 9.904, 9.394], [4.602, 2.086, 3.302], [4.286, 8.326, 7.671], [4.316, 5.068, 1.032], [1.8, 8.484, 6.691], [0.315, 6.273, 6.795], [2.924, 6.188, 6.049], [5.262, 7.774, 10.085], [8.586, 8.641, 3.676], [8.113, 8.384, 0.878], [3.239, 9.191, 4.083], [7.67, 1.539, 5.67], [9.951, 3.808, 1.009], [0.354, 1.261, 5.668], [5.644, 2.687, 0.864], [10.118, 7.221, 2.097], [2.292, 3.126, 5.32], [5.277, 4.836, 5.166]], "Si": [[2.807, 9.067, 7.847], [6.299, 0.826, 6.278], [2.511, 7.937, 3.338], [7.391, 4.086, 8.854], [1.54, 7.02, 5.971], [5.772, 1.67, 2.23], [0.657, 3.686, 2.23], [5.777, 4.375, 0.962], [4.731, 7.125, 8.742], [9.973, 4.962, 7.427], [9.19, 8.517, 2.128], [2.265, 2.369, 10.282], [0.68, 2.82, 5.212], [8.035, 7.216, 4.399], [8.922, 8.38, 9.764], [0.143, 6.279, 3.4], [10.043, 3.311, 9.849], [7.522, 6.719, 7.517]]}}, "structure_relaxed_by_dft": {"cubic_cell_side_angstrom": 10.401, "positions_angstrom": {"La": [[4.985, 1.332, 9.191], [1.834, 6.34, 0.133], [3.387, 0.829, 5.174], [4.963, 7.544, 5.381], [5.43, 8.294, 1.779], [4.014, 4.244, 7.165], [9.158, 1.128, 7.764], [9.04, 0.85, 3.8], [7.262, 4.007, 4.41], [1.165, 9.998, 0.244], [3.699, 4.479, 3.307]], "N": [[8.553, 2.937, 9.164], [1.243, 5.192, 2.708], [8.264, 5.221, 7.697], [1.184, 7.366, 4.325], [9.057, 5.912, 4.183], [0.7, 1.996, 9.703], [0.076, 2.82, 3.572]], "O": [[7.636, 7.42, 6.004], [6.769, 0.435, 7.816], [6.274, 4.577, 2.492], [3.056, 0.21, 7.624], [7.205, 1.935, 2.921], [3.59, 6.043, 8.847], [2.366, 8.555, 9.319], [6.567, 7.185, 3.683], [6.836, 4.887, 10.235], [5.912, 6.492, 7.717], [0.264, 4.606, 8.886], [6.033, 3.492, 8.247], [10.192, 3.708, 6.346], [3.251, 3.091, 9.208], [3.042, 0.98, 0.227], [7.965, 7.82, 8.609], [5.014, 1.888, 6.469], [10.002, 9.925, 2.041], [5.657, 10.029, 5.417], [3.828, 6.889, 3.322], [2.298, 8.21, 1.755], [2.021, 3.123, 1.378], [5.644, 0.177, 1.593], [10.32, 7.542, 9.94], [9.412, 9.872, 9.371], [4.575, 2.087, 3.294], [4.276, 8.33, 7.645], [4.299, 5.073, 1.015], [1.79, 8.473, 6.71], [0.339, 6.261, 6.8], [2.934, 6.182, 6.021], [5.276, 7.826, 10.048], [8.576, 8.642, 3.658], [8.166, 8.401, 0.865], [3.261, 9.163, 4.108], [7.646, 1.55, 5.691], [9.97, 3.863, 0.986], [0.258, 1.272, 5.672], [5.632, 2.69, 0.861], [10.126, 7.204, 2.104], [2.27, 3.09, 5.337], [5.282, 4.85, 5.205]], "Si": [[2.798, 9.054, 7.858], [6.283, 0.838, 6.306], [2.532, 7.925, 3.342], [7.384, 4.107, 8.864], [1.554, 7.021, 5.978], [5.743, 1.672, 2.227], [0.659, 3.696, 2.217], [5.759, 4.378, 0.971], [4.736, 7.152, 8.722], [9.979, 4.955, 7.41], [9.23, 8.52, 2.128], [2.262, 2.376, 10.279], [0.661, 2.801, 5.197], [8.03, 7.214, 4.378], [8.967, 8.364, 9.75], [0.148, 6.28, 3.42], [10.041, 3.302, 9.844], [7.533, 6.742, 7.507]]}}, "run_times": ["a learned potential's quench at 7 K/ps in LAMMPS, 4 melts to a run, 4 runs (398 to 403 atoms): 3,577 to 3,659 s each on 4 vCPUs (AMD EPYC).", "a learned potential's quench of 6 small cells in LAMMPS (78 atoms): 197 s on 4 vCPUs (AMD EPYC).", "r²SCAN relaxation, 6 runs (78 atoms): 40 to 84 s each on 16 vCPUs (Intel Xeon).", "r²SCAN single point, 6 runs (78 atoms): 7 to 11 s each on 16 vCPUs (Intel Xeon).", "HSE06 single point, 6 runs (78 atoms): 16 to 42 s each on 16 vCPUs (AMD EPYC, Intel Xeon)."]}